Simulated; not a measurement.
{"series": "Adsorption of the compounds SiX4 on hydroxylated α-Al₂O₃(0001), with 15.3 bridging OH per nm², beyond DFT", "what_changes": "the ligands", "about": "These values are gathered from the members' own records, and the series may have further members that aren't given here. A pair of members is compared in the methods that have both. The methods disagree on it if two put it in opposite orders, each by more than any stated margin, and it's otherwise too close to tell if one is within that margin. Signs are counted likewise. A percentage is null where the mean size is within the margin. Agreement between methods doesn't show that they're right.", "quantities": [{"quantity": "adsorption energy, in eV", "methods_and_checks": ["Plane-wave PAW DFT, with one adsorbate in a periodic slab's cell. A learned potential proposed the poses, r²SCAN+rVV10 relaxed the best, and the other functionals took its lowest structure, which they relaxed again on metals and left as it was elsewhere, so another form may be lower in them. Each value is for the lowest structure found in which the adsorbate stays whole, counted from the clean slab and the free adsorbate, and is negative for binding. A member that reacted in every start, or in effect in its lowest structure, is missing. Reactions weren't searched for and no barrier was calculated, so a member with no remark on a lower product may be only metastable too. Members can also differ in their cell, as each one's coverage shows, and unlike surfaces in their slab's thickness and in how fully they're ended. The methods beyond DFT are single points on r²SCAN+rVV10's structures. The RPA takes the whole slab and PBEsol's orbitals, and rSE adds renormalised single excitations. A CCSD(T)-corrected value is RPA+rSE's on the slab, or failing that r²SCAN+rVV10's, plus CCSD(T)'s difference from it on a capped cluster."], "members": [{"member": "SiH4", "note": "0.7 per nm²; no bond to the surface; in r²SCAN+rVV10 its class is unchecked against measurements; in RPA+rSE its class is unchecked against measurements", "RPA+rSE": -0.29, "RPA": -0.18, "r²SCAN+rVV10": -0.3, "rev-vdW-DF2": -0.28, "RPBE-D3": -0.33, "HSE06-D3": -0.37, "ωB97M-V": -0.34}, {"member": "SiCl4", "note": "0.7 per nm²; hydrogen-bonded; in r²SCAN+rVV10 its class is unchecked against measurements; in RPA+rSE its class is unchecked against measurements", "RPA+rSE": -0.41, "RPA": -0.3, "r²SCAN+rVV10": -0.45, "rev-vdW-DF2": -0.4, "RPBE-D3": -0.48, "HSE06-D3": -0.58, "ωB97M-V": -0.49}], "agreement": {"margin": 0.05, "all methods": {"on_each_member's_sign": {"agree": 2, "disagree": 0}, "on_each_pair's_order": {"agree": 1, "disagree": 0}}, "RPA against RPA+rSE": {"on_each_member's_sign": {"agree": 2, "disagree": 0}, "on_each_pair's_order": {"agree": 1, "disagree": 0}, "mean_difference": 0.11, "mean_absolute_difference_as_percent_of_the_mean_size": 31.4, "mean_absolute_difference_in_changes_between_members_as_percent_of_their_mean_size": 0.0}, "r²SCAN+rVV10 against RPA+rSE": {"on_each_member's_sign": {"agree": 2, "disagree": 0}, "on_each_pair's_order": {"agree": 1, "disagree": 0}, "mean_difference": -0.025, "mean_absolute_difference_as_percent_of_the_mean_size": 7.1, "mean_absolute_difference_in_changes_between_members_as_percent_of_their_mean_size": 25.0}, "rev-vdW-DF2 against RPA+rSE": {"on_each_member's_sign": {"agree": 2, "disagree": 0}, "on_each_pair's_order": {"agree": 1, "disagree": 0}, "mean_difference": 0.01, "mean_absolute_difference_as_percent_of_the_mean_size": 2.9, "mean_absolute_difference_in_changes_between_members_as_percent_of_their_mean_size": 0.0}, "RPBE-D3 against RPA+rSE": {"on_each_member's_sign": {"agree": 2, "disagree": 0}, "on_each_pair's_order": {"agree": 1, "disagree": 0}, "mean_difference": -0.055, "mean_absolute_difference_as_percent_of_the_mean_size": 15.7, "mean_absolute_difference_in_changes_between_members_as_percent_of_their_mean_size": 25.0}, "HSE06-D3 against RPA+rSE": {"on_each_member's_sign": {"agree": 2, "disagree": 0}, "on_each_pair's_order": {"agree": 1, "disagree": 0}, "mean_difference": -0.125, "mean_absolute_difference_as_percent_of_the_mean_size": 35.7, "mean_absolute_difference_in_changes_between_members_as_percent_of_their_mean_size": 75.0}, "ωB97M-V against RPA+rSE": {"on_each_member's_sign": {"agree": 2, "disagree": 0}, "on_each_pair's_order": {"agree": 1, "disagree": 0}, "mean_difference": -0.065, "mean_absolute_difference_as_percent_of_the_mean_size": 18.6, "mean_absolute_difference_in_changes_between_members_as_percent_of_their_mean_size": 25.0}}}]}